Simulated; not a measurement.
{"what": "One Ar atom of 15 eV hits bare Si(100), with buckled dimers (p(2×2)), after adding 13.5 F per nm², along the normal, as an ion from a plasma would", "aimed_at": "a point 0.1 Å from the middle of the widest gap between the top atoms", "series": "Other records change one of the energy, the projectile, the angle, the aim and the surface.", "method": "Born–Oppenheimer dynamics on r²SCAN forces from plane-wave PAW DFT in VASP, at a cutoff of 400 eV, with the PAW files Si_GW, H_GW, F_GW_new and Ar_GW, the Γ point, Gaussian smearing of 0.08 eV and no dipole correction. Our script moved the atoms by velocity Verlet, with a varying time step. The slab was relaxed in r²SCAN, to forces of 0.04 eV/Å, and starts at rest, with no thermal or zero-point motion. The Ar arrives as a neutral atom with 15 eV far from the surface, and stands for an ion that has been neutralised on its way in. The atoms at the slab's back are on weak springs, with friction and a mass of at least 16 daltons, so that they take up the shock as a deep solid would. Atoms over 6.1 Å to the side of the first contact have a weaker friction, which takes up what would have spread sideways, unless the projectile has touched them or they're off their sites. Spin-polarised states are tried as atoms come loose. They're also tried every 70 steps while a bond is broken. If a trial's state is lower, and the atom or group that gains the moment is loose, that gets the difference back as motion, having been pulled back by too high a state. Otherwise the difference is lost. Whatever comes clear of the slab is taken out of the cell, and its energy is corrected for the rest of its way by calculating it and the slab apart. The run ends 60 fs after the last atom had 1 eV or was on its way out, or at a limit of time or steps. It goes on for up to 510 fs after the hardest collision while a halogen, or a projectile heavier than He, is driven in and most of the energy is potential, since it may then rebound. If a bond has changed, an atom other than H is over 2 Å from its place, or the slab has gained or lost an atom, it's then relaxed with its back held, which is a sudden quench.", "surface": "The slab was cut from the bulk crystal, with 7 atomic layers and an H-capped back. The lowest 2 layers and their H are held. The p(2×2) buckling stands in for the real face's closely related c(4×2). The modified layer is the lowest of 15,369 structures that a search on learned potentials tried, of which r²SCAN+rVV10 in our DFT code relaxed and ranked the best. It needn't be the form that a plasma leaves. For this impact it was repeated sideways, to 2 times the area. The cell is Si₁₁₂F₃₂H₃₂, over 236 Å², and 10.9 Å thick. Here only 64 atoms count as its back, and the rest are free. Before the impact, as judged by distance, 32 of the cell's 32 F atoms are already bonded to the host (as 4 SiF, 8 SiF₂ and 4 SiF₃).", "known_errors": "This is one trajectory, and no yield or mean. The first collision changes smoothly with the aim and the energy, but what leaves and what damage stays can change wholly with a shift of a few tenths of an Å, as a real surface's vibrations would bring. The surface is undamaged, where one under a plasma is soon disordered. The electrons stay in their ground state, so an ion's neutralisation energy and any heating of the electrons are left out. Along the part of its path that lies no more than 1 Å outside the slab, Lindhard and Scharff's formula puts the projectile's loss to them at 1.4 eV (9% of its energy), which is only a rough guide for so slow an atom. The usual cells' sizes and frictions were tested with the learned potential NEP89 and a ZBL repulsion, on 780 impacts of Ar at 25 to 75 eV on 13 surfaces, against cells of about 800 to 1,500 atoms, which for the amorphous ones were wider but no deeper. The projectile's fate was the same in 97%, and the energy that it kept differed by a mean 0.4% of the impact's. Where either cell lost an atom off its top, both lost as many in about 70%. The counts of broken bonds differed by 28% of their mean. This sort of impact hasn't been checked against measurements.", "depths": "Depths count down from the host's top, which is the highest atom of its own elements in the slab at rest, outside any loose molecule, and are negative above that. Bonds are judged by distance.", "first_atoms_near_the_line_of_flight_in_r²SCAN": [{"atom": "F", "depth_Å": 0.53, "off_the_line_by_Å": 1.44, "bonded_to": "1 Si", "its_shortest_bond_Å": 1.6, "Bader_charge_e": -0.85}, {"atom": "Si", "depth_Å": 3.48, "off_the_line_by_Å": 0.89, "bonded_to": "4 Si", "its_shortest_bond_Å": 2.33}, {"atom": "Si", "depth_Å": 4.78, "off_the_line_by_Å": 1.36, "bonded_to": "4 Si", "its_shortest_bond_Å": 2.37}, {"atom": "Si", "depth_Å": 6.22, "off_the_line_by_Å": 1.83, "bonded_to": "4 Si", "its_shortest_bond_Å": 2.35}], "outcome_in_r²SCAN": "The Ar is reflected, and keeps 2.18 eV (14.6% of its energy). Nothing else leaves within 356 fs. No bond is left broken or new.", "the_trajectory_in_r²SCAN": {"fs": 356, "steps": 134, "the_projectile's_greatest_depth_Å": 1.81, "its_closest_approaches_Å": {"F": 1.93, "Si": 2.05}, "what_came_clear": [{"what": "Ar", "through": "the top", "clear_after_fs": 296, "kinetic_energy_far_away_eV": 2.18, "degrees_from_the_normal": 13, "turned_by_degrees": 167, "cost_of_the_rest_of_its_way_when_taken_out_eV": 0.02}], "greatest_kinetic_energy_of_one_of_the_slab's_atoms_eV": {"Si": {"in_the_trajectory": 1.78, "from_a_head-on_collision_of_two_free_atoms": 14.54}, "F": {"in_the_trajectory": 2.24, "from_a_head-on_collision_of_two_free_atoms": 13.11}}, "where_the_energy_is_at_the_end_eV": {"the_motion_of_all_that_left": 2.18, "the_motion_of_all_that_stayed": 5.42, "potential_energy": 4.56, "taken_up_by_friction": 3.07, "lost_by_the_total's_error": -0.23}, "some_steps": {"columns": ["fs", "the projectile's depth, Å", "its kinetic energy, eV", "its nearest atom, Å", "the slab's kinetic energy, eV", "the potential energy, eV"], "rows": [[1.3, -3.01, 15.03, "F 3.26", 0.0, -0.02], [8.9, -2.36, 15.01, "F 2.90", 0.0, 0.0], [16.6, -1.71, 14.79, "F 2.66", 0.0, 0.22], [24.3, -1.07, 13.77, "F 2.17", 0.06, 1.18], [32.6, -0.43, 11.32, "F 1.93", 0.97, 2.74], [41.7, 0.19, 10.11, "F 2.15", 2.69, 2.24], [51.2, 0.79, 8.75, "F 2.58", 2.78, 3.51], [62.1, 1.36, 4.78, "Si 2.20", 2.2, 8.09], [67.8, 1.57, 2.56, "Si 2.07", 2.51, 10.0], [94.8, 1.77, 0.33, "Si 2.53", 4.09, 10.6], [184.8, -0.01, 1.49, "F 2.39", 6.97, 5.79], [247.8, -1.9, 2.22, "F 3.04", 6.62, 4.65], [289.8, -3.24, 2.21, "F 3.55", 4.89, 5.85], [331.8, null, null, null, 4.14, 6.2]]}}, "the_hardest_collision": {"about": "The step with the greatest force on the projectile, before anything had left. Its potential energy counts from the slab at rest and the projectile far away, and is a single point in each method on r²SCAN's structures. ", "fs": 67.8, "depth_Å": 1.57, "nearest_atom": "Si", "distance_Å": 2.07, "r²SCAN_force_eV_per_Å": 9.7, "the_projectile's_kinetic_energy_eV": 2.56, "potential_energy_eV": {"r²SCAN": 10.0, "r²SCAN+rVV10": 9.79, "PBEsol": 8.88, "RPBE": 10.17}, "the_methods'_spread": "1.29 eV, which is 9% of the impact's energy"}, "starting_structure": {"about": "36 atoms at and beneath the first contact, relaxed in r²SCAN. All places are in Cartesian Å, with x and y from the aim, and z from the host's top. The line of flight crosses x = y = 0 at z = 0.00.", "cell": [[10.872, 10.872, 0.0], [-10.872, 10.872, 0.0], [0.0, 0.0, 24.9]], "r²SCAN_gap_on_these_k-points_eV": 1.62, "atoms": ["F 2.25 -1.19 0.98", "F -0.67 -3.47 0.95", "F 3.07 3.04 0.59", "F -2.63 0.88 0.50", "F 0.45 2.84 0.39", "F -2.75 -2.21 0.35", "Si 3.83 1.78 0.00", "Si 2.89 -0.31 -0.19", "Si -1.35 -2.68 -0.23", "F -1.09 4.78 -0.22", "F -0.53 -1.34 -0.53", "Si 4.98 -1.44 -0.78", "F 1.42 -3.17 -0.81", "Si -0.11 3.68 -0.85", "Si 2.55 -4.32 -0.96", "F -3.98 2.47 -1.01", "Si -2.98 1.19 -1.02", "Si -4.15 -0.49 -2.12", "Si 1.43 4.89 -2.14", "Si 4.21 -3.18 -2.16", "Si -1.27 2.22 -2.23", "Si -1.75 -3.68 -2.29", "Si 2.06 0.00 -2.35", "Si 3.75 1.75 -2.37", "Si -2.72 -1.87 -3.47", "Si 0.17 0.88 -3.48", "Si 2.79 3.55 -3.52", "Si 0.06 -4.61 -3.51", "Si -2.57 3.65 -3.56", "Si 2.89 -1.82 -3.59", "Si -1.26 -0.51 -4.78", "Si 1.42 -3.18 -4.83", "Si 1.43 2.25 -4.92", "Si 4.21 -0.51 -5.00", "Si -2.61 0.89 -6.18", "Si 0.07 -1.83 -6.22"]}, "run_times": ["r²SCAN relaxation in VASP (176 atoms): 3,871 s on 32 vCPUs (AMD EPYC).", "single points of a free atom or molecule in VASP, in several spin states (r²SCAN) (1 atoms): 32 s on 16 vCPUs (AMD EPYC).", "a leg of a r²SCAN trajectory in VASP, 2 runs (177 atoms): 4,007 to 7,299 s each on 32 vCPUs (AMD EPYC, Intel Xeon).", "single points in VASP (r²SCAN, r²SCAN+rVV10, PBEsol, RPBE), 2 runs (176 to 177 atoms): 333 to 600 s each on 32 vCPUs (AMD EPYC).", "single points of a free atom or molecule in VASP, in several spin states (r²SCAN, r²SCAN+rVV10, PBEsol, RPBE) (1 atoms): 54 s on 16 vCPUs (AMD EPYC).", "r²SCAN single point in VASP, with Bader's charges by critic2 (176 atoms): 1,008 s on 32 vCPUs (AMD EPYC)."]}